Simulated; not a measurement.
{"property": "how strain changes a point defect's energies", "host": "β-Ga2O3", "formula": "Ga2O3", "defect": "Ge on a site of Ga", "symbol": "Ge_Ga", "method": "Plane-wave PAW DFT, in a supercell of 170 sites with one k-point away from Γ, Gaussian smearing of 0.01 eV and no symmetry, at 0 K and without vibrations, dispersion or spin–orbit coupling. Each charge starts from its own lowest site, structure and spin, which a search of many sites, rebonded shapes and random moves had found in r²SCAN and HSE06, without strain and with an older build. HSE06 relaxed the atoms to 0.005 eV/Å without strain, and to 0.01 at each strain of the series. DD-r²SCAN and r²SCAN each moved the atoms again, without strain. Each method has its own lattice and elastic constants, and its cutoff's middle is 510 eV in HSE06, 570 eV in DD-r²SCAN and 570 eV in r²SCAN. DD-r²SCAN is a dielectric-dependent global hybrid on r²SCAN, whose 26.5% of exact exchange is the inverse of r²SCAN's optical permittivity. G₀W₀ gives only the slope of the host's gap, on r²SCAN's orbitals and lattice and among 4×2×2 k-points, and warned that its gap or screening isn't converged. Each relaxed cell was searched for lower electronic states. A strained one starts from the unstrained structure and magnetic order, so another form may come lower under strain. Dipoles come from the stress less the perfect supercell's, averaged over the defect's own symmetry. Charged formation energies have Kumagai and Oba's correction, with r²SCAN's static permittivity and its slope in the strain. Their dipoles take the band edge's own slope, in place of the program's estimated offset.", "known_error": "Against measurements, and as a share of their mean size, HSE06 missed the volumes of 12 dopants in Si, Ge, GaAs and diamond by 20% on average, the pressure shifts of 16 levels in Si, Ge, GaAs and InP by 19%, and the traceless dipoles of 6 defects in Si and diamond by 26%, with every clear sign right. Most of those levels' shifts are largely the band's own. No other host was checked, and so no oxide or nitride.", "definitions": "Strain and stress are positive in tension. The conventional cell's a lies along x and its b in the plane of x and y, and tensors are listed as xx, yy, zz, yz, xz and xy. The elastic dipole is minus the formation energy's slope in the strain, with the atoms' chemical potentials fixed. The relaxation volume is that energy's slope in the pressure, where 1 Å³ is 6.24 meV/GPa. It's the crystal's change of volume at a fixed number of sites. An atom's listed neighbours are only its nearest, and may leave out bonds that are over about a tenth longer. A charged defect's values depend on where its electrons go, and have the Fermi level tied to the valence band's top unless they name the conduction band. Where a strain splits either edge, dipoles and slopes take its mean, while the series takes the highest valence state and the lowest conduction one. Under biaxial strain the crystal is a film on the named plane with a free face, and under uniaxial stress a bar along the named direction with free sides, both by linear elasticity. The values hold only for the printed form and its copies under the host's symmetry. Any form on an unlike site or along an unlike bond wasn't strained, though it can lie close in energy and have slopes of the other sign.", "notes": [], "host_crystal": {"space_group": "C2/m", "a_b_c_Å": {"HSE06": [12.279, 3.042, 5.808], "DD-r²SCAN": [12.163, 3.017, 5.77], "r²SCAN": [12.256, 3.04, 5.809]}, "β_in_HSE06_degrees": 103.8, "volume_per_atom_Å3": {"HSE06": 10.53, "DD-r²SCAN": 10.28, "r²SCAN": 10.51}, "bulk_modulus_GPa": {"HSE06": 181, "DD-r²SCAN": 197, "r²SCAN": 181}, "elastic_constants_in_HSE06_GPa": {"C11": 246, "C12": 127, "C13": 135, "C15": -19, "C22": 357, "C23": 81, "C25": 14, "C33": 358, "C35": 8, "C44": 52, "C46": 18, "C55": 76, "C66": 99}, "band_gap_eV": {"HSE06": 4.19, "DD-r²SCAN": 5.74, "r²SCAN": 3.02}, "gap_under_pressure_meV_per_GPa": {"HSE06": 46.3, "DD-r²SCAN": 44.7, "r²SCAN": 45.0, "G₀W₀": 53.8}, "dipole_to_add_per_unit_charge_for_the_conduction_band_in_HSE06_eV": [8.4, 7.8, 9.0, 0.0, -0.6, 0.0]}, "states": [{"charge": 1, "net_spin_μB": 0, "structure_in_HSE06": {"point_group_within_0.1_Å": "m", "in_words": "One Ge has 4 O at 1.75 to 1.77 Å, and lies on a site of Ga, which in the perfect crystal has 4 neighbours at a mean 1.84 Å.", "nearest_atoms_Å": ["Ge 0.00 0.00 0.00", "O -0.45 0.00 -1.69", "O 0.94 -1.46 0.28", "O 0.94 1.46 0.28", "O -1.28 0.00 1.22"]}, "Bader_charges_and_volumes_in_HSE06": "Ge +2.51 e and 7.5 Å³; the perfect host's Ga +2.01 e and 7.7 Å³; the perfect host's O -1.34 e and 12.4 Å³", "elastic_dipole_eV": {"HSE06": [-0.9, -0.9, -1.2, 0.0, 0.8, 0.0], "DD-r²SCAN": [-1.0, -0.9, -1.4, 0.0, 0.9, 0.0], "r²SCAN": [-1.2, -1.0, -1.1, 0.0, 0.6, 0.0]}, "relaxation_volume_Å3": {"HSE06": -0.8, "DD-r²SCAN": -0.8, "r²SCAN": -1.0}, "relaxation_volume_with_the_Fermi_level_at_the_conduction_band_Å3": {"HSE06": 6.6, "DD-r²SCAN": 6.3, "r²SCAN": 6.3}, "slopes_of_the_formation_energy": {"meV_per_%_of_biaxial_strain": {"(0 0 1)": {"HSE06": 9, "DD-r²SCAN": 8, "r²SCAN": 13}}, "meV_per_%_of_strain_under_uniaxial_stress": {"[1 0 0]": {"HSE06": -1, "DD-r²SCAN": 0, "r²SCAN": 3}}}}], "agreement_of_the_methods": "Each of the defect's volumes and slopes has 3 methods. Of the 3 that aren't close to zero, they agree on every sign, and their range is a median 11% of the largest size.", "series_in_HSE06": {"hydrostatic_pressure": {"volume_change_%": [-1.5, 0.0, 1.5], "pressure_GPa": [2.8, 0.0, -2.63], "band_gap_eV": [4.316, 4.19, 4.065], "charge_+1": {"change_in_formation_energy_meV": [-14, 0, 13], "the_same_at_the_conduction_band_meV": [112, 0, -112], "mean_distance_from_Ge_to_its_4_nearest_O_Å": [1.757, 1.761, 1.765]}}, "biaxial_strain_on_(0 0 1)": {"strain_%": [-2.0, -1.0, 0.0, 1.0, 2.0], "stress_GPa": [-7.17, -3.62, 0.0, 3.62, 7.17], "volume_change_per_unit_strain": 1.39, "band_gap_eV": [4.386, 4.293, 4.19, 4.038, 3.861], "rise_of_the_valence_top_beyond_its_mean_slope_meV": [-2, -1, 0, 41, 98], "charge_+1": {"change_in_formation_energy_meV": [-20, -9, 0, 49, 114], "the_same_at_the_conduction_band_meV": [176, 94, 0, -103, -216], "mean_distance_from_Ge_to_its_4_nearest_O_Å": [1.754, 1.758, 1.761, 1.765, 1.769]}}, "uniaxial_stress_along_[1 0 0]": {"strain_%": [-1.0, 0.0, 1.0], "stress_GPa": [-1.6, 0.0, 1.59], "volume_change_per_unit_strain": 0.39, "band_gap_eV": [4.221, 4.19, 4.157], "charge_+1": {"change_in_formation_energy_meV": [0, 0, 1], "the_same_at_the_conduction_band_meV": [31, 0, -33], "mean_distance_from_Ge_to_its_4_nearest_O_Å": [1.76, 1.761, 1.762]}}}, "run_times": ["HSE06 relaxation and search for lower states of the perfect supercell, in the DFT code (170 atoms): 29 s on one H200.", "HSE06 relaxation and search for lower states, in the DFT code (170 atoms): 36 s on one H200.", "HSE06 relaxations and searches for lower states under strain of the perfect supercell, in the DFT code, 2 runs (170 atoms): 53 to 57 s each on one H200.", "HSE06 relaxations and searches for lower states under strain of the perfect supercell, in the DFT code (170 atoms): 91 s on one H100.", "HSE06 relaxations and searches for lower states under strain, in the DFT code (170 atoms): 175 s on one H200.", "DD-r²SCAN relaxation and search for lower states of the perfect supercell, in the DFT code (170 atoms): 42 s on one H200.", "DD-r²SCAN relaxation and search for lower states, in the DFT code (170 atoms): 42 s on one H200.", "r²SCAN relaxation and search for lower states of the perfect supercell, in the DFT code (170 atoms): 139 s on 8 vCPUs (AMD EPYC).", "r²SCAN relaxation and search for lower states, in the DFT code (170 atoms): 198 s on 8 vCPUs (AMD EPYC)."]}